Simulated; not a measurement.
{"formula": "EuI2·2H2O", "space_group": "C2/c", "property": "effective masses", "method": {"name": "r²SCAN without spin–orbit coupling or phonons, as the bare bands' conductivity masses, averaged over each edge's carriers at 300 K", "program": "The DFT code and BoltzTraP2 26.3.1", "known_error": "We have no test on magnets or on bands as narrow as its holes', whose masses depend strongly on the functional, and whose real carriers often hop as small polarons."}, "notes": ["A carrier's mass is the harmonic mean over directions.", "The distance to the next band is the least at one k-point, among the states within 0.1 eV of the edge.", "A density-of-states mass is that of one band with both spins which would hold as many carriers.", "Spin–orbit coupling on its heavy atoms can change the masses markedly.", "The moments are held in their order, which a real crystal may have lost at 300 K. Another order, even of nearly the same energy, can halve or double a heavy mass.", "Values are capped at 50 mₑ. A heavier mass is only rough, and the interpolation's noise can make it far too light.", "r²SCAN puts europium's filled 4f states too high, so the holes here may be theirs where a real crystal's aren't.", "Coordinates of k are in the reciprocal axes of the conventional cell.", "The remaining notes are on the crystal's structure and ground state.", "r²SCAN can make the volume of a compound of divalent Eu 5% too small.", "r²SCAN puts europium's filled 4f states too high, so the real gap may be much wider than r²SCAN's.", "With spin–orbit coupling a gap in r²SCAN is usually too narrow, so it needn't be nearer the real one than the gap without.", "r²SCAN can choose the wrong magnetic order, or give one to a crystal that really has none."], "caution": "Some of these results are doubtful; see the notes after them.", "values": {"electron_mass_mₑ": 0.32, "electron_masses_by_direction_mₑ": {"along b": 0.3, "at 22° from c": 0.31, "at 13° from [101]": 0.34}, "electron_density_of_states_mass_mₑ": 0.19, "effective_density_of_conduction_states_at_300_K_per_cm3": 2.2e+18, "conduction_bottom_at": "Γ", "distance_to_the_next_conduction_band_of_its_spin_eV": 0.45, "distance_to_the_conduction_bottom_of_the_other_spin_eV": 0.21, "hole_mass_mₑ": "over 50", "hole_masses_by_direction_mₑ": {"along [10−1]": "over 50", "at 10° from [101]": "over 50", "along b": "over 50"}, "hole_density_of_states_mass_mₑ": 45, "effective_density_of_valence_states_at_300_K_per_cm3": 7.5e+21, "valence_top_at": "zone-boundary point k = (1, 0, 0)", "distance_to_the_next_valence_band_of_its_spin_eV": 0.0, "distance_to_the_valence_top_of_the_other_spin_eV": 2.46}, "structure": {"cell": {"a": 10.207, "b": 7.496, "c": 8.435, "beta": 96.83}, "sites": [["Eu", "4e", 0, 0.0957, 0.25], ["O", "8f", 0.0146, 0.1918, 0.9452], ["H", "8f", 0.0658, 0.2592, 0.5869], ["H", "8f", 0.0852, 0.2772, 0.9309], ["I", "8f", 0.1994, 0.4566, 0.3162]], "relaxed_in": "r²SCAN", "starting_structure": "a guess, made by putting other elements into another crystal's structure, and relaxing or resizing it with learned potentials"}, "ground_state": {"method": "r²SCAN", "program": "dft", "energy_above_hull_meV_per_atom": 0, "magnetic_order": "ferromagnetic", "kind_of_order_is_decided_in_this_method": false}, "notes_on_the_results": {"notes": ["The valence band comes within 0.02 eV of its top at Γ too.", "Holes, whose edge lies at the zone-boundary point k = (1, 0, 0): 390 mₑ along [10−1], 430 at 10° from [101] and 870 along b, with a harmonic mean of 500. Their band comes within 0.02 eV of that edge at Γ, where the gap counts as direct. Their density-of-states mass, that of one band with both spins which would hold as many carriers as all their valleys do, is 44.6 mₑ. At the edge's own wavevector, the next band of its spin lies 0.01 eV lower. Among the states within 0.1 eV of the edge, that vertical distance falls to zero. The other spin's edge lies about 2.46 eV lower.", "HSE06 puts a band edge in another valley, so the masses may differ from these.", "The gap of these bands, 1.54 eV, is well under HSE06's, 3.54, so their edges may be other states than the real ones, or have other shapes.", "A check of the slopes at some points suggests that the interpolation makes the holes about 10% too heavy.", "The remaining notes are on the crystal's structure and ground state.", "The magnetic order is undecided, since the lowest states are too close to rank with confidence.", "The gap depends on the order: in r²SCAN and on the same k-points, another state, with opposed spins and no net moment, has a gap that is 0.11 eV wider."]}, "run_times": {"this_property": ["r²SCAN single point with band energies, 6 runs (18 atoms, 128 k-points, spin-polarised): from 12 s (bands at 55 k-points) to 90 s (bands at 320 k-points) on 16 vCPUs, summing to 3.4 min.", "BoltzTraP2, band interpolation and Boltzmann transport (18 atoms, 16 bands, 257 irreducible k-points): 21 s on 4 vCPUs (Intel Xeon).", "Together these used 56 vCPU-minutes."]}}